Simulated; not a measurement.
{"formula": "LaVOS2", "space_group": "C2/m", "property": "phonon spectrum", "method": {"name": "harmonic phonons by finite displacements in r²SCAN", "program": "The DFT code for the forces and phonopy 4.13 for the interpolation, with our own scripts for the force constants and sums", "known_error": "Our tests against measurement had no spectrum whose electrons changed their state."}, "notes": ["Wavevectors q are in the reciprocal axes of the conventional cell.", "The remaining notes are on the crystal's structure and ground state.", "r²SCAN can choose the wrong magnetic order, or give one to a crystal that really has none."], "caution": "Some of these results are doubtful; see the notes after them.", "structure": {"cell": {"a": 11.532, "b": 3.764, "c": 8.115, "beta": 90.5}, "sites": [["La", "4i", 0.2358, 0, 0.7097], ["V", "2a", 0, 0, 0], ["V", "2d", 0, 0.5, 0.5], ["O", "4i", 0.3357, 0, 0.4409], ["S", "4i", 0.041, 0, 0.301], ["S", "4i", 0.3646, 0, 0.035]], "relaxed_in": "r²SCAN", "starting_structure": "a guess, made by putting other elements into another crystal's structure, and relaxing or resizing it with learned potentials"}, "values": {"has_imaginary_modes": null, "highest_frequency_cm-1": null, "mean_frequency_cm-1": null, "zero_point_energy_meV_per_atom": null, "vibrational_entropy_J_per_K_mol_atoms": null, "isochoric_heat_capacity_J_per_K_mol_atoms": null}, "ground_state": {"method": "r²SCAN", "program": "dft", "energy_above_hull_meV_per_atom": 3, "magnetic_order": "antiferromagnetic", "kind_of_order_is_decided_in_this_method": false}, "notes_on_the_results": {"notes": ["The spectrum isn't settled, since shifts of the atoms by about 0.003 Å changed the energy or the moments by more than harmonic forces allow.", "So the following numbers, which the forces give all the same, don't count as values. They may be far off, and show neither that the crystal is stable nor that it would distort. They were found by frozen waves at 6 distinct wavevectors, interpolated by phonopy from a superlattice that is at least 7 Å across. The lowest mode is 710i cm⁻¹ at q = (1/2, 1/2, 0).", "At Γ the optical modes are at 519i, 99, 112, 119, 127, 129, 142, 162, 170, 183, 213, 218, 225, 230, 257, 273, 274, 286, 289, 309, 320, 333, 360, 363, 375, 463 and 518 cm⁻¹. The whole spectrum's top is 543 cm⁻¹.", "On the zone's boundary, where a wave doubles the cell, the lowest mode at each point is 710i cm⁻¹ at q = (1/2, 1/2, 0), 628i cm⁻¹ at q = (1/2, 1/2, 1/2), 595i cm⁻¹ at q = (1, 0, 0), 566i cm⁻¹ at q = (1, 0, 1/2) and 485i cm⁻¹ at q = (0, 0, 1/2).", "With every imaginary mode, which is 8.7% of all, taken as a real one of the same size, the sums over the zone give a mean frequency of 251 cm⁻¹, a zero-point energy of 46.7 meV per atom, and at 298 K an entropy of 25.5 and a heat capacity of 21.7 J/(K·mol of atoms).", "The remaining notes are on the crystal's structure and ground state.", "The magnetic order is undecided, since the lowest states are too close to rank with confidence.", "Without a U, the gap in r²SCAN of a compound with moments on an open d shell can be several times too narrow."]}, "run_times": {"this_property": ["r²SCAN single point, 90 runs (spin-polarised): from 55 s (20 atoms, 192 k-points) to 6.2 min (40 atoms, 96 k-points) on 16 vCPUs (AMD EPYC), summing to 6.0 h.", "phonopy, phonon spectrum and thermal properties from given force constants (10 atoms): 2 s on 4 vCPUs (AMD EPYC).", "Together these used 95 vCPU-hours."]}}